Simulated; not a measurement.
{"property": "wetting of a surface by a metal: the energies of its first pseudomorphic layers", "metal": "Pd", "substrate": "Rh(100)", "series": ["Whole layers on Rh(100), by the metal", "Whole layers of Pd, by the substrate"], "slab": "The slab was cut from the bulk crystal, and its lowest 2 atoms are held. Its cell has 9 atoms.", "method": "Plane-wave PAW DFT, with a dipole correction, a 18×18 k-mesh shifted off Γ and 0.15 eV of Gaussian smearing, from which the energies are extrapolated to none. r²SCAN+rVV10 (cutoff 450 eV) chose the structures. PBEsol (420 eV), rev-vdW-DF2 (420 eV) and RPBE (420 eV) relaxed those again wherever they give a value, with no wider search. Each of these has its own lattice constant. In the DFT code each final energy had a search for lower electronic states with collinear spins, which doesn't try every magnetic order. There is no spin–orbit, zero-point or thermal term, and no vibrations were calculated. The free atom is in each method's lowest state, which needn't be the real atom's.", "search": "Each layer has one atom in the face's smallest cell. It was relaxed from each deep hollow of the best stack so far. The stacks of two and three were also built whole on the clean slab, with each layer in either of its two deepest places, and relaxed. Each method then relaxed the best again from a shifted start with no symmetry, while the other places may be saddles. The buried layer began as the first, with its atom and the substrate's top one swapped. The face's smallest cell allows nothing with a longer period, such as a slightly denser or looser layer, a dislocation, a ripple, or an alloy or antiferromagnetic order within a layer, any of which could lie lower. The clean face is unreconstructed too, which favours wetting where the real one reconstructs.", "definitions": "A layer's energy is the best stack's with it less the best without it, for each atom, over the unstrained bulk metal. If the first is negative, a whole layer is lower than large islands on this bare surface, so the metal wets it in equilibrium. If it's positive, this pseudomorphic layer alone doesn't wet.", "known_errors": "This method missed our own mark against measurements. In r²SCAN+rVV10 the first layer's sign gave the observed growth in 29 of 35 pairs, and wrongly said 'wets' in 1 and 'does not wet' in 5, while guessing that metals alone are wetted gets 29. Most of the latter misses are cobalt's. Real growth needn't be in equilibrium, and no nitride or carbide was among those pairs. On twelve of their own faces, metals' layers, which should be zero, were within 0.04 eV of it (about 1% of their cohesive energies). The smallest cell can hold a layer that isn't stable. ", "doubts": ["Bulk Pd is magnetic in r²SCAN+rVV10 and RPBE, which the real metal isn't."], "layers'_energies_over_the_bulk_metal_eV": {"layer 1": {"r²SCAN+rVV10": -0.34, "PBEsol": -0.36, "rev-vdW-DF2": -0.35, "RPBE": -0.33}, "layer 2": {"r²SCAN+rVV10": 0.0, "PBEsol": 0.0, "rev-vdW-DF2": -0.01, "RPBE": 0.0}, "layer 3": {"r²SCAN+rVV10": 0.05, "PBEsol": 0.04, "rev-vdW-DF2": 0.04, "RPBE": 0.04}}, "agreement_on_the_sign": {"layer 1": "all 4 methods agree", "layer 2": "too close to tell, as a value is within 0.04 eV of zero", "layer 3": "too close to tell, as a value is within 0.04 eV of zero"}, "first_layer's_change_of_the_surface_energy_J_per_m2": {"r²SCAN+rVV10": -0.77, "PBEsol": -0.81, "rev-vdW-DF2": -0.77, "RPBE": -0.72}, "first_layer's_binding_against_free_atoms_eV": {"r²SCAN+rVV10": 4.78, "PBEsol": 4.8, "rev-vdW-DF2": 4.37, "RPBE": 3.43}, "first_layer_buried_under_the_substrate's_top_layer_over_lying_on_it_eV": {"r²SCAN+rVV10": 0.58, "PBEsol": 0.62, "rev-vdW-DF2": 0.6, "RPBE": 0.6}, "free_atom's_unpaired_electrons": {"r²SCAN+rVV10": 0.0, "PBEsol": 0.0, "rev-vdW-DF2": 0.0, "RPBE": 0.0}, "bulk_metal_cohesive_energy_eV": {"r²SCAN+rVV10": 4.44, "PBEsol": 4.44, "rev-vdW-DF2": 4.02, "RPBE": 3.09}, "in_r²SCAN+rVV10": {"surface_cell_ang": [[2.679, 0.0], [0.0, 2.679]], "bulk_metal": "fcc, with a = 3.890 Å", "principal_strains_of_the_layers_percent": {"against its own fcc (100)": [-2.6, -2.6]}, "clean_slab": {"work_function_eV": 5.19}, "with 1 layer": {"neighbours_beneath_from_the_first_layer_up": ["4 Rh at 2.71 Å, and straight above Rh at a depth of 3.79 Å"], "bader_charges_from_the_first_layer_up_e": [-0.08], "Hirshfeld_moments_from_the_first_layer_up_muB": [0.0], "top_layer's_d_band_centre_within_-10_to_8_eV_of_the_Fermi_level_eV": -2.2, "work_function_eV": 5.03, "atoms_ang": ["Rh 0.000 0.000 2.000", "Rh 1.339 1.339 3.894", "Rh 0.000 0.000 5.779", "Rh 1.339 1.339 7.689", "Rh 0.000 0.000 9.576", "Rh 1.339 1.339 11.463", "Rh 0.000 0.000 13.361", "Rh 1.339 1.339 15.270", "Rh 0.000 0.000 17.119", "Pd 1.339 1.339 19.062"]}, "with 2 layers": {"neighbours_beneath_from_the_first_layer_up": ["4 Rh at 2.72 Å, and straight above Rh at a depth of 3.81 Å", "1 Pd at 2.76 Å and 3 Pd at 2.77 Å, and straight above Rh at a depth of 3.97 Å"], "bader_charges_from_the_first_layer_up_e": [-0.01, -0.05], "Hirshfeld_moments_from_the_first_layer_up_muB": [0.0, 0.0], "top_layer's_d_band_centre_within_-10_to_8_eV_of_the_Fermi_level_eV": -1.85, "work_function_eV": 5.17, "atoms_ang": ["Rh 0.000 0.000 2.000", "Rh 1.339 1.339 3.894", "Rh 0.000 0.000 5.778", "Rh 1.339 1.339 7.687", "Rh 0.000 0.000 9.574", "Rh 1.339 1.339 11.461", "Rh 0.000 0.000 13.360", "Rh 1.339 1.339 15.263", "Rh 0.000 0.000 17.120", "Pd 1.339 1.339 19.077", "Pd 2.678 2.678 21.092"]}, "with 3 layers": {"neighbours_beneath_from_the_first_layer_up": ["4 Rh at 2.73 Å, and straight above Rh at a depth of 3.82 Å", "4 Pd at 2.78 Å, and straight above Rh at a depth of 4.00 Å", "4 Pd at 2.77 Å, and straight above Pd at a depth of 4.05 Å"], "bader_charges_from_the_first_layer_up_e": [-0.03, 0.01, -0.03], "Hirshfeld_moments_from_the_first_layer_up_muB": [0.0, 0.0, 0.0], "top_layer's_d_band_centre_within_-10_to_8_eV_of_the_Fermi_level_eV": -1.79, "work_function_eV": 5.22, "atoms_ang": ["Rh 0.000 0.000 2.000", "Rh 1.339 1.339 3.894", "Rh 0.000 0.000 5.779", "Rh 1.339 1.339 7.689", "Rh 0.000 0.000 9.577", "Rh 1.340 1.340 11.465", "Rh 0.000 0.000 13.364", "Rh 1.340 1.340 15.266", "Rh 0.000 0.000 17.121", "Pd 1.340 1.340 19.086", "Pd 2.679 2.679 21.119", "Pd 4.018 4.018 23.136"]}, "with the buried layer": {"top_atoms_ang": ["Rh 0.000 0.000 13.369", "Rh 1.339 1.339 15.228", "Pd 0.000 0.000 17.220", "Rh 1.339 1.339 19.172"]}}, "run_times": ["r²SCAN+rVV10 relaxation of a bulk metal in the DFT code, 2 runs (1 atoms): 9 s each on 8 vCPUs (AMD EPYC).", "r²SCAN+rVV10 relaxation of a clean slab (9 atoms): 173 s on 16 vCPUs (AMD EPYC).", "r²SCAN+rVV10 relaxation of whole layers, with the search for lower states, in the DFT code, 19 runs (10 to 12 atoms): 151 to 2,170 s each on 8 vCPUs (AMD EPYC, AMD EPYC 9755, Intel Xeon).", "r²SCAN+rVV10 relaxation of whole layers from a shifted start, with no symmetry, in the DFT code, 11 runs (10 to 12 atoms): 66 to 635 s each on 8 vCPUs (AMD EPYC, Intel Xeon).", "PBEsol relaxation of a bulk metal in the DFT code, 2 runs (1 atoms): 7 to 8 s each on 8 vCPUs (AMD EPYC).", "PBEsol relaxation of a clean slab (9 atoms): 12 s on 16 vCPUs (AMD EPYC).", "PBEsol relaxation of whole layers, with the search for lower states, in the DFT code, 4 runs (10 to 12 atoms): 48 to 141 s each on 8 vCPUs (AMD EPYC).", "PBEsol relaxation of whole layers from a shifted start, with no symmetry, in the DFT code, 4 runs (10 to 12 atoms): 44 to 132 s each on 8 vCPUs (AMD EPYC).", "rev-vdW-DF2 relaxation of a bulk metal in the DFT code, 2 runs (1 atoms): 8 to 9 s each on 8 vCPUs (AMD EPYC).", "rev-vdW-DF2 relaxation of a clean slab (9 atoms): 9 s on 16 vCPUs (AMD EPYC).", "rev-vdW-DF2 relaxation of whole layers, with the search for lower states, in the DFT code, 4 runs (10 to 12 atoms): 58 to 168 s each on 8 vCPUs (AMD EPYC).", "rev-vdW-DF2 relaxation of whole layers from a shifted start, with no symmetry, in the DFT code, 4 runs (10 to 12 atoms): 47 to 76 s each on 8 vCPUs (AMD EPYC).", "RPBE relaxation of a bulk metal in the DFT code, 2 runs (1 atoms): 8 to 12 s each on 8 vCPUs (AMD EPYC).", "RPBE relaxation of a clean slab (9 atoms): 9 s on 16 vCPUs (AMD EPYC).", "RPBE relaxation of whole layers, with the search for lower states, in the DFT code, 4 runs (10 to 12 atoms): 58 to 121 s each on 8 vCPUs (AMD EPYC).", "RPBE relaxation of whole layers from a shifted start, with no symmetry, in the DFT code, 4 runs (10 to 12 atoms): 41 to 115 s each on 8 vCPUs (AMD EPYC).", "r²SCAN+rVV10 single point of a clean slab, with the search for lower states, in the DFT code (9 atoms): 136 s on 16 vCPUs (AMD EPYC).", "r²SCAN+rVV10 states of a free atom in the DFT code (1 atoms): 108 s on 8 vCPUs (AMD EPYC).", "PBEsol single point of a clean slab, with the search for lower states, in the DFT code (9 atoms): 62 s on 16 vCPUs (AMD EPYC).", "PBEsol states of a free atom in the DFT code (1 atoms): 14 s on 8 vCPUs (AMD EPYC).", "rev-vdW-DF2 single point of a clean slab, with the search for lower states, in the DFT code (9 atoms): 45 s on 16 vCPUs (AMD EPYC).", "rev-vdW-DF2 states of a free atom in the DFT code (1 atoms): 28 s on 8 vCPUs (AMD EPYC).", "RPBE single point of a clean slab, with the search for lower states, in the DFT code (9 atoms): 43 s on 16 vCPUs (AMD EPYC).", "RPBE states of a free atom in the DFT code (1 atoms): 18 s on 8 vCPUs (AMD EPYC)."]}